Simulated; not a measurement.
{"reaction": "Ti(CH3)2F2 + Al(CH3)3 → Ti(CH3)3F + Al(CH3)2F", "what": "Exchange of ligands in the gas: F on Ti changes places with CH3 on the Al of Al(CH3)3.", "about": "One reaction of two uncharged molecules in the gas. The first is a precursor for atomic layer or chemical vapour deposition, a fragment of one or the product of its earlier exchanges, and the other a co-reactant, etchant, by-product or radical that it may meet. Such reactions run where doses overlap, and are only analogues of those on a surface. The reaction was listed by rule, so the same pair may react faster in another way, and its molecules may never have been made. Each is taken as a monomer, though some, such as BH3 and many of Al's, dimerise. Formulas show which atoms are joined, and no multiple bonds.", "method": {"program": "PySCF 2.15.1, in Gaussian basis sets with density fitting. Elements beyond Kr have scalar-relativistic core potentials, and lighter ones no relativity.", "search": "The learned potential OrbMol-v2 searched each molecule's shapes, conformers and spins. It sought the path from random guesses with the bonds half made, and by drawing the free molecules together, and followed each saddle down on both sides. Isomers of one complex are taken to interconvert freely.", "structures": "The lowest few forms of each molecule and the lowest path's saddles were relaxed in ωB97X-D3(BJ), in def2-TZVP with def2-SVP on C and H. So were that path's intermediates, and the reactants' complex and the deepest one where the potential binds them by over 34 kJ/mol, in one whole spin. That functional also gave the harmonic vibrations (by finite differences), the dipoles, the Mayer bond orders and the Hirshfeld charges, whose free atoms are spherical, spin-restricted Hartree–Fock ones.", "energies": "Single points on those structures in def2-TZVPD, with no counterpoise correction. ωB97M-V is the main method, and each molecule has the spin that is lowest in it. Open shells are unrestricted, and so is a singlet saddle, pair's complex or molecule with a partly filled d shell, where ωB97X-D3(BJ) finds that lower. Those states were tested for stability only in that functional, from which the others start. The d⁰ molecules of Cr, Ru and Os were tested too, unless a doubt says otherwise, but are taken as open shells only where all four functionals prefer that by 8 kJ/mol or more, since exact exchange favours it. Other singlet molecules are restricted and untested. r²SCAN has no exact exchange, and usually puts barriers too low. Spin–orbit coupling is left out, but for the levels of free O, OH and halogen atoms, which are from separate first-order PBE0 runs in our DFT code.", "CCSD(T)": "On restricted Hartree–Fock orbitals with a frozen core, in def2-TZVPP, plus MP2's change on going to def2-QZVPP. It isn't extrapolated to a complete basis. Transition metals' outer s and p shells, and the d shells of Ga to Br and In to I, are correlated in these valence bases with no counterpoise correction, which overbinds their saddles and complexes (by up to 26 kJ/mol, or 39%, in a few tests in MP2).", "thermal_terms": "Ideal gases at 1 bar, of rigid rotors with unscaled harmonic vibrations, each in one conformer. The entropy of modes under about 100 cm⁻¹ is damped by Grimme's formula. All the methods share these terms.", "rates": "Transition-state theory from the free reactants over each saddle, with Eckart's tunnelling. That is in series with their meeting, as hard spheres 5 Å across, and with the products' parting, by detailed balance with such a meeting (or for a single product, with its falling apart at kT/h). They're forward rates, in the limit of high pressure, with any complex in a steady state. An error of 10 kJ/mol changes one eightfold at 300 °C. The shared entropies' error can be tenfold too, and isn't in the spread."}, "known_errors": ["Against measurements on small molecules, ωB97M-V missed three of our five marks. Its reaction enthalpies are off by 7 kJ/mol on average (8%) in 27 cases with no transition metal, which passed, and by 20 (24%) in 14 with one, which missed. Its 16 rates of abstraction are off threefold on average, which passed. Its 12 other rates are off twentyfold, and their changes between like cases by 106%, which missed. The worst are its only two of transition metals: Ti(NMe2)4 with NH3 is ten million times too slow, for no known reason, and Fe(CO)4 with H2, which changes spin, 20,000 times too fast. Its 20 activation energies are off by 7 kJ/mol (42%), which missed. In that order CCSD(T), which lacks that Ti case, is off by 6%, 16%, elevenfold, eightfold and 21%. Four more cases have no calculated rate. Nearly all the rates are of silanes and germanes, and none is of Mo, W, Ru, Rh or Ir, nor of an exchange between centres, a silylation, an addition to an oxo or a transfer of O.", "In 47 random cases with a rate, most of them small, a separate search from other random starts gave one over ten times higher in 1 (2%), by 300,000 times, and over ten times lower in 2.", "DFT refines only the potential's lowest saddle for a stage, unless that fails. "], "molecules": {"Ti(CH3)2F2": {"spin": "singlet", "reacting_bonds": ["Ti–F 1.76 Å, order 0.95"], "dipole_D": 1.77, "symmetry_number": 2}, "Al(CH3)3": {"spin": "singlet", "reacting_bonds": ["Al–C 1.96 Å, order 1.05"], "dipole_D": 0.01, "symmetry_number": 6}, "Ti(CH3)3F": {"spin": "singlet", "reacting_bonds": ["Ti–C 2.05 Å, order 1.10"], "dipole_D": 1.58, "symmetry_number": 3}, "Al(CH3)2F": {"spin": "singlet", "reacting_bonds": ["Al–F 1.67 Å, order 1.06"], "charges_e": ["Al +0.65"], "dipole_D": 1.97, "symmetry_number": 2}}, "reaction_enthalpy_at_298_K_kJ_mol": {"ωB97M-V": 20.5, "PW6B95-D3(BJ)": 20.2, "PBE0-D3(BJ)": 23.9, "r²SCAN-D4": 24.6, "CCSD(T)": 16.4, "range": "8.2 kJ/mol, 39% of their mean size", "signs": "agree"}, "of_which_zero_point_kJ_mol": -3.4, "reaction_entropy_at_298_K_J_mol_K": 17.4, "ωB97M-V_reaction_free_energy_at_1_bar_kJ_mol": {"100 °C": 14.2, "200 °C": 12.7, "300 °C": 11.2, "400 °C": 9.8}, "paths": [{"whole_spin": "singlet", "tries": 64, "path": "The lowest found. A lower one may exist.", "stages": [{"no_barrier": "On the potential the free reactants can fall together into the products' complex with no barrier. ωB97X-D3(BJ) single points at 16 places on that approach, from +3 to -82 kJ/mol over those molecules in their lowest spins, show none over 4 kJ/mol, though one between two of them wouldn't show, and that functional and basis tend to bind more than ωB97M-V does."}], "lowest_complexes_found": [{"what": "the products' complex", "enthalpy_over_the_free_reactants_at_298_K_kJ_mol": {"ωB97M-V": -100.1, "PW6B95-D3(BJ)": -100.1, "PBE0-D3(BJ)": -89.3, "r²SCAN-D4": -94.8, "range": "10.8 kJ/mol, 11% of their mean size", "signs": "agree"}, "entropy_at_298_K_J_mol_K": -171.6, "parting": ["Ti–F 2.04 Å, order 0.37", "Al–C 4.35 Å, order 0.00"], "forming": ["Ti–C 2.04 Å, order 1.19", "Al–F 1.81 Å, order 0.59"], "other_bonds_between_the_two": ["F–Al 1.81 Å, order 0.59"], "charge_on_the_first_reactants_atoms_e": -0.05}]}], "rates": {"no_saddle": "The methods enter only by the reaction's free energy, so their agreement says nothing of the rate's error.", "°C": [100, 200, 300, 400], "log10_rate_constant_cm3_per_molecule_and_s": {"ωB97M-V": [-11.5, -10.9, -10.5, -10.2], "PW6B95-D3(BJ)": [-11.4, -10.8, -10.4, -10.2], "PBE0-D3(BJ)": [-11.9, -11.2, -10.7, -10.4], "r²SCAN-D4": [-12.0, -11.3, -10.8, -10.5], "CCSD(T)": [-10.9, -10.4, -10.1, -9.9], "range": [1.1, 0.9, 0.7, 0.6]}, "ωB97M-V_log10_chance_per_collision": [-2.0, -1.4, -1.1, -0.8], "ωB97M-V_limited_at_300_°C_by": "the products' parting, so this is only a ceiling, and the need to line up can make the real rate far lower"}, "run_times": ["search over shapes, conformers and spins, with the learned potential OrbMol-v2, 4 runs (10 to 14 atoms): 19 to 26 s each on 4 vCPUs (AMD EPYC, Intel Xeon).", "ωB97X-D3(BJ) relaxations and vibrations, and single points in four functionals, in PySCF, 2 runs (11 to 14 atoms): 239 to 294 s each on 8 vCPUs (AMD EPYC).", "ωB97X-D3(BJ) relaxations and vibrations, and single points in four functionals, in PySCF, 2 runs (10 to 13 atoms): 127 to 320 s each on 4 vCPUs (AMD EPYC).", "search for a reaction's path, with the learned potential OrbMol-v2 (24 atoms): 758 s on 16 vCPUs (AMD EPYC).", "ωB97X-D3(BJ) single points along a path, in PySCF (24 atoms): 497 s on 8 vCPUs (AMD EPYC).", "ωB97X-D3(BJ) relaxation of a complex, its vibrations, and single points in four functionals, in PySCF, 2 runs (24 atoms): 2,335 to 3,369 s each on 8 vCPUs (AMD EPYC).", "CCSD(T) in a triple-zeta basis, and MP2 in that and a quadruple-zeta one, in PySCF, 2 runs (11 to 14 atoms): 597 to 1,264 s each on 16 vCPUs (AMD EPYC).", "CCSD(T) in a triple-zeta basis, and MP2 in that and a quadruple-zeta one, in PySCF, 2 runs (10 to 13 atoms): 176 to 398 s each on 8 vCPUs (AMD EPYC)."]}